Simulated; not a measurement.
{"formula": "Ti6NiIn2", "space_group": "P-62m", "property": "a calculation that gave no result", "of": {"calculation": "magnetocrystalline anisotropy", "settings": {"functional": "r2SCAN", "self-consistent": false}}, "method": {"name": "magnetocrystalline anisotropy, for the crystal as relaxed in r²SCAN", "program": "dft"}, "notes": ["The remaining notes are on the crystal's structure and ground state.", "r²SCAN can give a metal moments that are too large, or that the real one lacks, and can choose the wrong order."], "caution": "The crystal's structure or ground state is in some doubt; see the notes after the results.", "structure": {"cell": {"a": 7.612, "c": 3.182}, "sites": [["Ti", "3f", 0.3772, 0, 0], ["Ti", "3g", 0.7559, 0, 0.5], ["Ni", "1a", 0, 0, 0], ["In", "2d", "1/3", "2/3", 0.5]], "relaxed_in": "r²SCAN", "starting_structure": "a guess, made by putting other elements into a known structure and scaling its cell"}, "ground_state": {"method": "r²SCAN", "program": "dft", "energy_above_hull_meV_per_atom": 37, "magnetic_order": "antiferromagnetic"}, "notes_on_the_results": {"notes": ["The anisotropy is not settled, since the spins' response to spin–orbit coupling could not be solved.", "The remaining notes are on the crystal's structure and ground state.", "In its magnetic order, a distortion shifts atoms by up to 0.01 Å, which is averaged out in the structure that is given."]}, "run_times": {"this_calculation": ["r²SCAN single point with force-theorem magnetic anisotropy, stopped by an error (18 atoms, 126 k-points, spin-polarised): 2.5 min on 16 vCPUs (AMD EPYC)."]}}